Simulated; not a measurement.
{"series": "Whole layers on TiN(111), with a full layer of O in the places of the next N", "what_changes": "the metal", "about": "These values are gathered from the members' own records, and the series may have further members that aren't given here. A pair of members is compared in the methods that have both. The methods disagree on it if two put it in opposite orders, each by more than any stated margin, and it's otherwise too close to tell if one is within that margin. Signs are counted likewise. A percentage is null where the mean size is within the margin. Agreement between methods doesn't show that they're right.", "quantities": [{"quantity": "layer 1's energy per atom over the bulk metal, in eV", "methods_and_checks": ["Slab DFT in our DFT code, on pseudomorphic layers in the face's smallest cell, whose stacking r²SCAN+rVV10 chose and each method relaxed (VASP's values are single points). A negative first layer wets. This method missed our own mark against measurements. In r²SCAN+rVV10 the first layer's sign gave the observed growth in 29 of 35 pairs, and wrongly said 'wets' in 1 and 'does not wet' in 5, while guessing that metals alone are wetted gets 29. Most of the latter misses are cobalt's. Real growth needn't be in equilibrium, and no nitride or carbide was among those pairs. On twelve of their own faces, metals' layers, which should be zero, were within 0.04 eV of it (about 1% of their cohesive energies). The smallest cell can hold a layer that isn't stable. "], "members": [{"member": "Al", "r²SCAN+rVV10": -0.07, "PBEsol": -0.04, "rev-vdW-DF2": -0.2, "RPBE": 0.05}, {"member": "Au", "note": "Its own record lists doubts.", "r²SCAN+rVV10": 0.82, "PBEsol": 0.89, "rev-vdW-DF2": 0.68, "RPBE": 0.33}, {"member": "Co", "r²SCAN+rVV10": 1.88, "PBEsol": 2.39, "rev-vdW-DF2": 2.11, "RPBE": 1.99}, {"member": "Cu", "r²SCAN+rVV10": 1.48, "PBEsol": 1.5, "rev-vdW-DF2": 1.24, "RPBE": 1.21}, {"member": "Fe", "r²SCAN+rVV10": 1.62, "PBEsol": 2.04, "rev-vdW-DF2": 1.78, "RPBE": 1.67}, {"member": "Hf", "r²SCAN+rVV10": 0.62, "PBEsol": 0.65, "rev-vdW-DF2": 0.59, "RPBE": 0.83}, {"member": "Ir", "r²SCAN+rVV10": 2.92, "PBEsol": 3.0, "rev-vdW-DF2": 2.74, "RPBE": 2.65}, {"member": "Mg", "r²SCAN+rVV10": -0.22, "PBEsol": -0.19, "rev-vdW-DF2": -0.31, "RPBE": -0.04}, {"member": "Mo", "r²SCAN+rVV10": 2.35, "PBEsol": 2.33, "rev-vdW-DF2": 2.16, "RPBE": 2.19}, {"member": "Ni", "note": "Its own record lists doubts.", "r²SCAN+rVV10": 1.69, "PBEsol": 2.02, "rev-vdW-DF2": 1.75, "RPBE": 1.65}, {"member": "Os", "r²SCAN+rVV10": 3.61, "PBEsol": 3.69, "rev-vdW-DF2": 3.42, "RPBE": 3.35}, {"member": "Pd", "note": "Its own record lists doubts.", "r²SCAN+rVV10": 1.46, "PBEsol": 1.57, "rev-vdW-DF2": 1.38, "RPBE": 1.27}, {"member": "Pt", "note": "Its own record lists doubts.", "r²SCAN+rVV10": 1.94, "PBEsol": 2.06, "rev-vdW-DF2": 1.83, "RPBE": 1.54}, {"member": "Rh", "r²SCAN+rVV10": 2.18, "PBEsol": 2.32, "rev-vdW-DF2": 2.09, "RPBE": 1.98}, {"member": "Ru", "r²SCAN+rVV10": 2.78, "PBEsol": 3.02, "rev-vdW-DF2": 2.77, "RPBE": 2.65}, {"member": "Ta", "note": "Its own record lists doubts.", "r²SCAN+rVV10": 1.45, "PBEsol": 1.44, "rev-vdW-DF2": 1.31, "RPBE": 1.43}, {"member": "Ti", "r²SCAN+rVV10": 0.43, "PBEsol": 0.45, "rev-vdW-DF2": 0.4, "RPBE": 0.66}, {"member": "V", "note": "Its own record lists doubts.", "r²SCAN+rVV10": 1.32, "PBEsol": 1.73, "rev-vdW-DF2": 1.55, "RPBE": 1.53}, {"member": "W", "r²SCAN+rVV10": 2.67, "PBEsol": 2.58, "rev-vdW-DF2": 2.39, "RPBE": 2.45}, {"member": "Zn", "r²SCAN+rVV10": 0.38, "PBEsol": 0.45, "rev-vdW-DF2": 0.24, "RPBE": 0.29}, {"member": "Zr", "r²SCAN+rVV10": 0.41, "PBEsol": 0.47, "rev-vdW-DF2": 0.44, "RPBE": 0.73}], "agreement": {"margin": 0.04, "PBEsol against r²SCAN+rVV10": {"on_each_member's_sign": {"agree": 20, "disagree": 0, "too_close_to_tell": 1}, "on_each_pair's_order": {"agree": 193, "disagree": 6, "too_close_to_tell": 11}, "mean_difference": 0.126, "mean_absolute_difference_as_percent_of_the_mean_size": 8.9, "mean_absolute_difference_in_changes_between_members_as_percent_of_their_mean_size": 14.3}, "rev-vdW-DF2 against r²SCAN+rVV10": {"on_each_member's_sign": {"agree": 21, "disagree": 0}, "on_each_pair's_order": {"agree": 198, "disagree": 4, "too_close_to_tell": 8}, "mean_difference": -0.0648, "mean_absolute_difference_as_percent_of_the_mean_size": 8.6, "mean_absolute_difference_in_changes_between_members_as_percent_of_their_mean_size": 13.2}, "RPBE against r²SCAN+rVV10": {"on_each_member's_sign": {"agree": 19, "disagree": 1, "too_close_to_tell": 1}, "on_each_pair's_order": {"agree": 191, "disagree": 9, "too_close_to_tell": 10}, "mean_difference": -0.0624, "mean_absolute_difference_as_percent_of_the_mean_size": 12.9, "mean_absolute_difference_in_changes_between_members_as_percent_of_their_mean_size": 21.9}}}, {"quantity": "layer 2's energy per atom over the bulk metal, in eV", "methods_and_checks": ["Slab DFT in our DFT code, on pseudomorphic layers in the face's smallest cell, whose stacking r²SCAN+rVV10 chose and each method relaxed (VASP's values are single points). A negative first layer wets. This method missed our own mark against measurements. In r²SCAN+rVV10 the first layer's sign gave the observed growth in 29 of 35 pairs, and wrongly said 'wets' in 1 and 'does not wet' in 5, while guessing that metals alone are wetted gets 29. Most of the latter misses are cobalt's. Real growth needn't be in equilibrium, and no nitride or carbide was among those pairs. On twelve of their own faces, metals' layers, which should be zero, were within 0.04 eV of it (about 1% of their cohesive energies). The smallest cell can hold a layer that isn't stable. "], "members": [{"member": "Al", "r²SCAN+rVV10": 0.28, "PBEsol": 0.23, "rev-vdW-DF2": 0.24, "RPBE": 0.23}, {"member": "Au", "note": "Its own record lists doubts.", "r²SCAN+rVV10": 0.17, "PBEsol": 0.15, "rev-vdW-DF2": 0.15, "RPBE": 0.18}, {"member": "Co", "r²SCAN+rVV10": 0.06, "PBEsol": -0.06, "rev-vdW-DF2": -0.06, "RPBE": -0.09}, {"member": "Cu", "r²SCAN+rVV10": 0.01, "PBEsol": 0.02, "rev-vdW-DF2": 0.01, "RPBE": -0.03}, {"member": "Fe", "r²SCAN+rVV10": 0.01, "PBEsol": 0.01, "rev-vdW-DF2": -0.03, "RPBE": -0.08}, {"member": "Hf", "r²SCAN+rVV10": -0.14, "PBEsol": -0.22, "rev-vdW-DF2": -0.16, "RPBE": 0.05}, {"member": "Ir", "r²SCAN+rVV10": 0.06, "PBEsol": 0.04, "rev-vdW-DF2": 0.0, "RPBE": -0.06}, {"member": "Mg", "r²SCAN+rVV10": -0.04, "PBEsol": -0.07, "rev-vdW-DF2": -0.04, "RPBE": 0.04}, {"member": "Mo", "r²SCAN+rVV10": -0.24, "PBEsol": -0.23, "rev-vdW-DF2": -0.2, "RPBE": -0.22}, {"member": "Ni", "note": "Its own record lists doubts.", "r²SCAN+rVV10": 0.44, "PBEsol": 0.29, "rev-vdW-DF2": 0.26, "RPBE": 0.22}, {"member": "Os", "r²SCAN+rVV10": -0.35, "PBEsol": -0.45, "rev-vdW-DF2": -0.49, "RPBE": -0.52}, {"member": "Pd", "note": "Its own record lists doubts.", "r²SCAN+rVV10": 0.05, "PBEsol": 0.05, "rev-vdW-DF2": 0.02, "RPBE": -0.06}, {"member": "Pt", "note": "Its own record lists doubts.", "r²SCAN+rVV10": 0.08, "PBEsol": 0.05, "rev-vdW-DF2": 0.02, "RPBE": 0.14}, {"member": "Rh", "r²SCAN+rVV10": -0.04, "PBEsol": 0.17, "rev-vdW-DF2": 0.13, "RPBE": -0.01}, {"member": "Ru", "r²SCAN+rVV10": -0.01, "PBEsol": -0.2, "rev-vdW-DF2": -0.22, "RPBE": -0.27}, {"member": "Ta", "note": "Its own record lists doubts.", "r²SCAN+rVV10": 0.0, "PBEsol": -0.04, "rev-vdW-DF2": -0.01, "RPBE": 0.05}, {"member": "Ti", "r²SCAN+rVV10": -0.52, "PBEsol": -0.39, "rev-vdW-DF2": -0.41, "RPBE": -0.43}, {"member": "V", "note": "Its own record lists doubts.", "r²SCAN+rVV10": -0.17, "PBEsol": -0.24, "rev-vdW-DF2": -0.22, "RPBE": -0.13}, {"member": "W", "r²SCAN+rVV10": -0.01, "PBEsol": -0.01, "rev-vdW-DF2": -0.01, "RPBE": -0.02}, {"member": "Zn", "r²SCAN+rVV10": 0.19, "PBEsol": 0.16, "rev-vdW-DF2": 0.15, "RPBE": 0.13}, {"member": "Zr", "r²SCAN+rVV10": -0.12, "PBEsol": -0.21, "rev-vdW-DF2": -0.18, "RPBE": -0.08}], "agreement": {"margin": 0.04, "PBEsol against r²SCAN+rVV10": {"on_each_member's_sign": {"agree": 12, "disagree": 1, "too_close_to_tell": 8}, "on_each_pair's_order": {"agree": 156, "disagree": 10, "too_close_to_tell": 44}, "mean_difference": -0.0314, "mean_absolute_difference_as_percent_of_the_mean_size": 46.2, "mean_absolute_difference_in_changes_between_members_as_percent_of_their_mean_size": 40.3}, "rev-vdW-DF2 against r²SCAN+rVV10": {"on_each_member's_sign": {"agree": 10, "disagree": 1, "too_close_to_tell": 10}, "on_each_pair's_order": {"agree": 148, "disagree": 11, "too_close_to_tell": 51}, "mean_difference": -0.0362, "mean_absolute_difference_as_percent_of_the_mean_size": 46.8, "mean_absolute_difference_in_changes_between_members_as_percent_of_their_mean_size": 40.3}, "RPBE against r²SCAN+rVV10": {"on_each_member's_sign": {"agree": 10, "disagree": 4, "too_close_to_tell": 7}, "on_each_pair's_order": {"agree": 139, "disagree": 26, "too_close_to_tell": 45}, "mean_difference": -0.0319, "mean_absolute_difference_as_percent_of_the_mean_size": 63.2, "mean_absolute_difference_in_changes_between_members_as_percent_of_their_mean_size": 56.2}}}]}